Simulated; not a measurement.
{"material": "amorphous Si₈₂Ta₁₈ oxynitride with 11% N", "family": "silicate, aluminate and oxynitride glasses", "design": {"Al": 0, "Mg": 0, "Sr": 0, "La": 0, "Y": 0, "Sc": 0, "Ta": 18, "Ti": 0, "nitrogen": 11}, "nominal_atomic_percent": {"Si": 27.51, "Ta": 6.04, "O": 59.15, "N": 7.31}, "method": "One small cell of this glass, which a learned potential quenched from the melt. r²SCAN in the DFT code relaxed the atoms without spin, in a cell whose volume the potential had set, and HSE06 was run on the result. A gap lies between a cell's highest filled and lowest empty levels at Γ, so tail and defect states count. The formation energy is from the elements' crystals and O₂ and N₂ molecules, with no correction. The quench is many orders of magnitude faster than any real melt's, and the glass has no hydrogen or pores, so a deposited film may be denser or lighter. This composition may crystallise, unmix or lose nitrogen when it is really melted.", "check_against_measurements": "None of these values has been checked against measurements.", "atoms_in_the_cell": {"N": 7, "O": 48, "Si": 23, "Ta": 5}, "shows_crystalline_order": false, "formation_energy_ev_per_atom": -2.616, "r2scan_gap_ev": 2.508, "hse06_gap_ev": 3.449, "relaxation": {"converged": true, "steps": 9, "energy_change_ev": -0.159, "largest_force_left_ev_per_angstrom": 0.037}, "structure_from_the_learned_potential": {"cubic_cell_side_angstrom": 10.721, "positions_angstrom": {"N": [[0.642, 2.055, 1.437], [1.214, 7.146, 6.99], [10.621, 1.57, 6.221], [5.57, 3.829, 2.354], [0.842, 4.235, 6.678], [3.851, 7.682, 3.842], [4.897, 4.917, 10.37]], "O": [[3.735, 8.17, 0.812], [1.245, 0.328, 3.281], [9.924, 4.937, 4.629], [2.695, 6.29, 2.245], [2.443, 5.385, 8.61], [9.487, 3.238, 8.092], [2.593, 3.144, 10.496], [1.437, 9.95, 5.93], [1.679, 5.724, 4.556], [0.108, 10.001, 7.866], [6.09, 8.213, 5.458], [8.863, 0.613, 2.459], [5.036, 1.526, 1.128], [5.879, 10.659, 9.984], [3.128, 2.233, 2.736], [7.328, 4.996, 1.171], [6.935, 2.897, 7.736], [9.454, 3.705, 0.265], [1.24, 7.221, 0.126], [1.049, 2.24, 8.67], [6.983, 10.718, 5.345], [4.482, 10.186, 4.751], [7.837, 4.9, 9.263], [1.06, 3.124, 4.006], [3.714, 8.422, 6.521], [7.432, 5.126, 3.994], [10.668, 5.868, 8.885], [7.979, 1.46, 0.074], [8.555, 7.169, 5.28], [8.371, 10.322, 8.98], [1.291, 8.273, 3.503], [7.849, 9.624, 0.72], [7.813, 9.005, 3.23], [8.409, 3.11, 2.615], [9.379, 6.326, 0.298], [4.445, 3.829, 7.493], [3.135, 0.551, 10.318], [8.079, 4.956, 6.589], [4.823, 2.102, 9.136], [5.487, 1.668, 3.823], [10.575, 0.358, 10.256], [5.105, 1.435, 6.474], [1.727, 9.637, 1.131], [5.418, 6.5, 1.838], [10.162, 9.205, 2.121], [9.484, 9.773, 5.644], [10.016, 8.429, 9.669], [2.383, 8.902, 9.243]], "Si": [[10.716, 10.675, 6.292], [0.955, 9.584, 2.58], [0.143, 2.739, 7.344], [4.741, 2.321, 2.53], [1.52, 1.951, 2.948], [0.725, 4.439, 4.95], [2.287, 8.479, 0.101], [9.947, 9.968, 9.227], [7.221, 4.16, 2.743], [8.549, 4.991, 10.711], [1.088, 5.639, 7.705], [5.39, 2.526, 7.605], [4.704, 0.992, 10.368], [8.108, 4.013, 7.901], [10.55, 6.962, 10.083], [5.566, 5.057, 1.123], [5.531, 0.652, 5.092], [8.53, 5.555, 5.149], [4.039, 7.249, 2.144], [7.476, 10.717, 10.294], [8.672, 9.778, 2.102], [2.246, 6.955, 3.698], [4.538, 8.59, 5.119]], "Ta": [[7.844, 8.963, 5.08], [2.006, 8.732, 7.304], [9.349, 2.082, 1.3], [3.662, 4.14, 9.275], [1.499, 1.565, 10.38]]}}, "structure_relaxed_by_dft": {"cubic_cell_side_angstrom": 10.721, "positions_angstrom": {"N": [[0.63, 2.052, 1.428], [1.216, 7.14, 6.988], [10.642, 1.535, 6.282], [5.553, 3.819, 2.323], [0.796, 4.243, 6.683], [3.809, 7.709, 3.826], [4.909, 4.978, 10.338]], "O": [[3.744, 8.099, 0.785], [1.231, 0.323, 3.285], [9.903, 4.917, 4.594], [2.668, 6.276, 2.259], [2.401, 5.348, 8.656], [9.493, 3.218, 8.137], [2.679, 3.132, 10.566], [1.442, 9.904, 5.895], [1.66, 5.717, 4.562], [0.113, 9.935, 7.835], [6.084, 8.231, 5.369], [8.879, 0.622, 2.452], [5.031, 1.509, 1.129], [5.911, 10.703, 9.953], [3.113, 2.218, 2.736], [7.318, 5.025, 1.195], [6.948, 2.909, 7.743], [9.422, 3.741, 0.311], [1.234, 7.187, 0.138], [1.101, 2.299, 8.686], [6.992, 10.72, 5.275], [4.463, 10.213, 4.781], [7.833, 4.909, 9.267], [1.038, 3.109, 4.013], [3.716, 8.402, 6.509], [7.385, 5.092, 4.044], [10.637, 5.88, 8.887], [8.016, 1.469, 0.068], [8.541, 7.155, 5.261], [8.407, 10.34, 8.981], [1.24, 8.25, 3.504], [7.852, 9.646, 0.718], [7.823, 8.986, 3.208], [8.366, 3.094, 2.659], [9.353, 6.368, 0.304], [4.442, 3.852, 7.497], [3.155, 0.563, 10.267], [8.135, 4.946, 6.605], [4.83, 2.163, 9.157], [5.482, 1.674, 3.815], [10.67, 0.343, 10.196], [5.137, 1.457, 6.473], [1.769, 9.586, 1.161], [5.397, 6.479, 1.89], [10.17, 9.22, 2.085], [9.491, 9.783, 5.592], [10.032, 8.446, 9.706], [2.38, 8.871, 9.258]], "Si": [[0.018, 10.64, 6.276], [0.958, 9.569, 2.579], [0.136, 2.734, 7.358], [4.724, 2.307, 2.526], [1.505, 1.943, 2.946], [0.703, 4.439, 4.953], [2.293, 8.438, 0.102], [9.984, 9.966, 9.207], [7.187, 4.162, 2.765], [8.537, 5.025, 10.709], [1.073, 5.64, 7.721], [5.398, 2.564, 7.603], [4.721, 1.014, 10.352], [8.128, 4.01, 7.919], [10.547, 6.973, 10.094], [5.557, 5.076, 1.106], [5.536, 0.658, 5.092], [8.523, 5.549, 5.155], [4.003, 7.23, 2.149], [7.506, 0.006, 10.276], [8.682, 9.787, 2.098], [2.212, 6.953, 3.694], [4.521, 8.607, 5.11]], "Ta": [[7.851, 8.966, 5.06], [2.015, 8.718, 7.309], [9.321, 2.11, 1.332], [3.672, 4.141, 9.284], [1.53, 1.601, 10.38]]}}, "run_times": ["a learned potential's quench at 7 K/ps in LAMMPS, 4 melts to a run, 4 runs (399 to 402 atoms): 4,337 to 4,388 s each on 4 vCPUs (AMD EPYC).", "a learned potential's quench of 6 small cells in LAMMPS (78 atoms): 231 s on 4 vCPUs (AMD EPYC).", "r²SCAN relaxation, 6 runs (77 to 83 atoms): 24 to 78 s each on 16 vCPUs (AMD EPYC, Intel Xeon).", "r²SCAN single point, 6 runs (77 to 83 atoms): 6 to 13 s each on 16 vCPUs (AMD EPYC).", "HSE06 single point, 6 runs (77 to 83 atoms): 30 to 66 s each on 16 vCPUs (AMD EPYC)."]}